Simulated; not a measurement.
{"series": "Reactions with CH3SH in the gas: protolysis, by its H–CH3S, at a precursor's I", "what_changes": "the precursor, which may be a fragment of one or the product of its earlier exchanges, and may never have been made", "about": "These values are gathered from the members' own records, and the series may have further members that aren't given here. A pair of members is compared in the methods that have both. The methods disagree on it if two put it in opposite orders, each by more than any stated margin, and it's otherwise too close to tell if one is within that margin. Signs are counted likewise. A percentage is null where the mean size is within the margin. Agreement between methods doesn't show that they're right.", "quantities": [{"quantity": "the reaction's enthalpy at 298 K, in kJ/mol", "methods_and_checks": ["Single points in def2-TZVPD in PySCF, on ωB97X-D3(BJ) structures (or in a few cases ωB97X-V's) that the learned potential OrbMol-v2 proposed, with harmonic thermal terms. Each is one reaction of free molecules in the gas, which was listed by rule, and the pair may react faster in another way. Against measurements on small molecules, ωB97M-V missed three of our five marks. Its reaction enthalpies are off by 7 kJ/mol on average (8%) in 27 cases with no transition metal, which passed, and by 20 (24%) in 14 with one, which missed. Its 16 rates of abstraction are off threefold on average, which passed. Its 12 other rates are off twentyfold, and their changes between like cases by 106%, which missed. The worst are its only two of transition metals: Ti(NMe2)4 with NH3 is ten million times too slow, for no known reason, and Fe(CO)4 with H2, which changes spin, 20,000 times too fast. Its 20 activation energies are off by 7 kJ/mol (42%), which missed. In that order CCSD(T), which lacks that Ti case, is off by 6%, 16%, elevenfold, eightfold and 21%. Four more cases have no calculated rate. Nearly all the rates are of silanes and germanes, and none is of Mo, W, Ru, Rh or Ir, nor of an exchange between centres, a silylation, an addition to an oxo or a transfer of O."], "members": [{"member": "HfI4 + CH3SH → Hf(CH3S)I3 + HI", "ωB97M-V": 44.1, "PW6B95-D3(BJ)": 45.9, "PBE0-D3(BJ)": 46.1, "r²SCAN-D4": 45.2}, {"member": "SiH2I2 + CH3SH → SiH2ISCH3 + HI", "note": "Its own record has doubts.", "ωB97M-V": 12.9, "PW6B95-D3(BJ)": 14.8, "PBE0-D3(BJ)": 13.9, "r²SCAN-D4": 12.4}, {"member": "TaI5 + CH3SH → Ta(CH3S)I4 + HI", "ωB97M-V": 5.5, "PW6B95-D3(BJ)": 9.7, "PBE0-D3(BJ)": 7.2, "r²SCAN-D4": 3.9}, {"member": "TiI4 + CH3SH → Ti(CH3S)I3 + HI", "note": "Its own record has doubts.", "ωB97M-V": 30.8, "PBE0-D3(BJ)": 34.8, "r²SCAN-D4": 35.4}], "agreement": {"margin": 4.0, "all methods": {"on_each_member's_sign": {"agree": 3, "disagree": 0, "too_close_to_tell": 1}, "on_each_pair's_order": {"agree": 6, "disagree": 0}}, "PBE0-D3(BJ) against ωB97M-V": {"on_each_member's_sign": {"agree": 4, "disagree": 0}, "on_each_pair's_order": {"agree": 6, "disagree": 0}, "mean_difference": 2.17, "mean_absolute_difference_as_percent_of_the_mean_size": 9.3, "mean_absolute_difference_in_changes_between_members_as_percent_of_their_mean_size": 7.0}, "r²SCAN-D4 against ωB97M-V": {"on_each_member's_sign": {"agree": 3, "disagree": 0, "too_close_to_tell": 1}, "on_each_pair's_order": {"agree": 6, "disagree": 0}, "mean_difference": 0.9, "mean_absolute_difference_as_percent_of_the_mean_size": 8.4, "mean_absolute_difference_in_changes_between_members_as_percent_of_their_mean_size": 15.1}, "PW6B95-D3(BJ) against ωB97M-V": {"on_each_member's_sign": {"agree": 3, "disagree": 0}, "on_each_pair's_order": {"agree": 3, "disagree": 0}, "mean_difference": 2.63, "mean_absolute_difference_as_percent_of_the_mean_size": 12.6, "mean_absolute_difference_in_changes_between_members_as_percent_of_their_mean_size": 6.2}}}, {"quantity": "the enthalpy of the fastest path's highest saddle over the free reactants at 298 K, in kJ/mol", "methods_and_checks": ["Single points in def2-TZVPD in PySCF, on ωB97X-D3(BJ) structures (or in a few cases ωB97X-V's) that the learned potential OrbMol-v2 proposed, with harmonic thermal terms. Each is one reaction of free molecules in the gas, which was listed by rule, and the pair may react faster in another way. Against measurements on small molecules, ωB97M-V missed three of our five marks. Its reaction enthalpies are off by 7 kJ/mol on average (8%) in 27 cases with no transition metal, which passed, and by 20 (24%) in 14 with one, which missed. Its 16 rates of abstraction are off threefold on average, which passed. Its 12 other rates are off twentyfold, and their changes between like cases by 106%, which missed. The worst are its only two of transition metals: Ti(NMe2)4 with NH3 is ten million times too slow, for no known reason, and Fe(CO)4 with H2, which changes spin, 20,000 times too fast. Its 20 activation energies are off by 7 kJ/mol (42%), which missed. In that order CCSD(T), which lacks that Ti case, is off by 6%, 16%, elevenfold, eightfold and 21%. Four more cases have no calculated rate. Nearly all the rates are of silanes and germanes, and none is of Mo, W, Ru, Rh or Ir, nor of an exchange between centres, a silylation, an addition to an oxo or a transfer of O."], "members": [{"member": "HfI4 + CH3SH → Hf(CH3S)I3 + HI", "ωB97M-V": 64.1, "PW6B95-D3(BJ)": 53.5, "PBE0-D3(BJ)": 50.9, "r²SCAN-D4": 57.8}, {"member": "SiH2I2 + CH3SH → SiH2ISCH3 + HI", "note": "Its own record has doubts.", "ωB97M-V": 68.8, "PW6B95-D3(BJ)": 60.6, "PBE0-D3(BJ)": 47.7, "r²SCAN-D4": 50.1}, {"member": "TaI5 + CH3SH → Ta(CH3S)I4 + HI", "ωB97M-V": 21.0, "PW6B95-D3(BJ)": 7.8, "PBE0-D3(BJ)": 4.6, "r²SCAN-D4": 11.6}, {"member": "TiI4 + CH3SH → Ti(CH3S)I3 + HI", "note": "Its own record has doubts.", "ωB97M-V": 76.3, "PBE0-D3(BJ)": 55.3, "r²SCAN-D4": 61.3}], "agreement": {"margin": 4.0, "all methods": {"on_each_member's_sign": {"agree": 4, "disagree": 0}, "on_each_pair's_order": {"agree": 4, "disagree": 1, "too_close_to_tell": 1}}, "PBE0-D3(BJ) against ωB97M-V": {"on_each_member's_sign": {"agree": 4, "disagree": 0}, "on_each_pair's_order": {"agree": 5, "disagree": 0, "too_close_to_tell": 1}, "mean_difference": -17.9, "mean_absolute_difference_as_percent_of_the_mean_size": 31.1, "mean_absolute_difference_in_changes_between_members_as_percent_of_their_mean_size": 16.6}, "r²SCAN-D4 against ωB97M-V": {"on_each_member's_sign": {"agree": 4, "disagree": 0}, "on_each_pair's_order": {"agree": 4, "disagree": 1, "too_close_to_tell": 1}, "mean_difference": -12.3, "mean_absolute_difference_as_percent_of_the_mean_size": 21.5, "mean_absolute_difference_in_changes_between_members_as_percent_of_their_mean_size": 25.1}, "PW6B95-D3(BJ) against ωB97M-V": {"on_each_member's_sign": {"agree": 3, "disagree": 0}, "on_each_pair's_order": {"agree": 3, "disagree": 0}, "mean_difference": -10.7, "mean_absolute_difference_as_percent_of_the_mean_size": 20.8, "mean_absolute_difference_in_changes_between_members_as_percent_of_their_mean_size": 10.5}}}]}